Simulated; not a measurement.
{"formula": "Pt4GaSi3", "space_group": "Pm", "property": "orbital make-up of the electronic states", "method": {"name": "r²SCAN, with Löwdin's projections of the states", "program": "our DFT code", "known_error": "In our tests on 61 crystals, our DFT code and VASP agreed within 0.05 eV on a centre and 1 point on a share nine times in ten, but another choice of orbitals often changes a share by 10 to 60% of itself, and typically moves a centre by 0.1 eV, or by 0.3 for an early metal's d and 0.7 for a metal's p."}, "notes": ["Our DFT code projects the states on free atoms' orbitals, made orthogonal by Löwdin's method, and our own script averages over energy, so counts and shares are approximate.", "A shell's centre is the mean energy of the middle 80% of its filled states, over all its element's atoms, and its marks are the means around their 10% and 90% points. Its count includes its share of the bonds, so a formally empty shell has one too.", "Energies are from the Fermi level, and states are counted down to −12 eV, or −17 for Ga 4s, Ga 4p and Si 3p. A shell may have gaps between its marks, so its centre is a mean and needn't be a level. Weight in a distant band can pull a mark far out, and the centre too.", "Densities of states are of both spins, and are converged to about 5%, except beside narrow peaks and in dips. Those at the Fermi level are averaged over about 0.1 eV, so beside a steep edge they take in its tail.", "The rest of the states lies in shells that aren't named, such as most elements' outer s, or in no orbital, as between the atoms. Most metals' empty p shells aren't projected on, so their neighbours' counts and shares take in part of that weight.", "These states are calculated without spin–orbit coupling, which would split Pt 5d."], "structure": {"cell": {"a": 5.606, "b": 3.587, "c": 6.056, "beta": 90.25}, "sites": [["Pt", "1a", 0, 0, 0], ["Pt", "1a", 0.493, 0, 0.9038], ["Pt", "1b", -0.0026, 0.5, 0.3766], ["Pt", "1b", 0.4831, 0.5, 0.5012], ["Ga", "1a", 0.8085, 0, 0.6094], ["Si", "1a", 0.3107, 0, 0.2795], ["Si", "1b", 0.1667, 0.5, 0.7717], ["Si", "1b", 0.6752, 0.5, 0.1169]], "relaxed_in": "r²SCAN", "starting_structure": "a guess, made by putting other elements into another crystal's structure, and relaxing or resizing it with learned potentials"}, "values": {"filled_shells": {"Pt 5d": {"electrons_per_atom": 8.9, "centre_eV": -4.7, "lower_mark_eV": -7.2, "upper_mark_eV": -2.5}, "Ga 4s": {"electrons_per_atom": 1.2, "centre_eV": -7.49, "lower_mark_eV": -10.5, "upper_mark_eV": -2.3}, "Ga 4p": {"electrons_per_atom": 2.2, "centre_eV": -4.65, "lower_mark_eV": -9.8, "upper_mark_eV": -1.2}, "Si 3p": {"electrons_per_atom": 2.7, "centre_eV": -5.01, "lower_mark_eV": -8.7, "upper_mark_eV": -1.3}}, "states_at_the_fermi_level_per_eV_per_atom": 0.2, "mean_states_per_eV_per_atom_in_ranges_from_the_fermi_level": {"−1.5 to 0 eV": 0.25, "−0.3 to 0 eV": 0.2, "0 to 0.3 eV": 0.2, "0 to 1.5 eV": 0.26}, "shares_at_the_fermi_level_percent": {"Pt 5d": 43, "Si 3p": 28, "Ga 4p": 8, "Ga 4s": 3, "the rest": 18}, "states_at_the_fermi_level_per_eV_per_atom_of_its_element": {"Pt 5d": 0.18, "Ga 4s": 0.049, "Ga 4p": 0.13, "Si 3p": 0.15}}, "ground_state": {"method": "r²SCAN", "program": "our DFT code", "energy_above_hull_meV_per_atom": 0, "magnetic_order": "none"}, "notes_on_the_results": {"notes": ["Within 1.5 eV of the Fermi level the density of states, per eV and atom and averaged over about 0.1 eV, is highest (0.47) at the lower end of that range. Within 1.5 eV of the Fermi level it is lowest (0.18) at −0.75 eV."]}, "run_times": {"this_property": ["Our DFT code, r²SCAN single point with density of states (8 atoms, 420 k-points, 2,376-point k-mesh for the density of states): 49 s on 16 vCPUs (AMD EPYC)."]}}